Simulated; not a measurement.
{"formula": "La3BiO3", "space_group": "C2/m", "property": "dielectric response", "method": {"name": "r²SCAN perturbation theory, at 0 K", "program": "dft", "known_error": "In our tests against measurements, in r²SCAN, electronic permittivities of main-group and closed-shell compounds were typically 4% too high (65 crystals), and static ones from 20 to 40 were 16% off (20, mostly measured at room temperature)."}, "notes": ["In our tests on crystals that have gaps under 1.5 eV and no Pb or Bi, the electronic permittivity was up to 40% off.", "The indices and the reflectance, at normal incidence, hold well below the gap and above the vibrations, and the polarisability is by Clausius and Mossotti's relation. A single permittivity is a mean over directions, and the single index and the reflectance follow from the mean electronic permittivity. The principal indices are listed lowest first, and the birefringence is their spread.", "Tensors have x along a and y in the plane of a and b, and a Born tensor is that of the atom at its site's listed position, with a row for each direction of the field. An element's sites are numbered in the structure's order.", "The listed frequencies are harmonic, at Γ and transverse, with each degenerate set given once. Stability away from Γ wasn't calculated.", "The values leave out spin–orbit coupling.", "The remaining notes are on the crystal's structure and ground state.", "With spin–orbit coupling a gap in r²SCAN is usually too narrow, so it needn't be nearer the real one than the gap without."], "structure": {"cell": {"a": 13.94, "b": 4.163, "c": 12.413, "beta": 118.75}, "sites": [["La", "4i", 0.1206, 0, 0.4426], ["La", "4i", 0.1284, 0, 0.9024], ["La", "4i", 0.3487, 0, 0.7951], ["Bi", "4i", 0.3772, 0, 0.3171], ["O", "4i", 0.0633, 0, 0.2007], ["O", "4i", 0.3105, 0, 0.5897], ["O", "4i", 0.3405, 0, 0.9885]], "relaxed_in": "r²SCAN", "starting_structure": "a guess, made by putting other elements into another crystal's structure, and relaxing or resizing it with learned potentials"}, "values": {"static_permittivity": 28.7, "electronic_permittivity": 8.9, "ionic_permittivity": 19.8, "refractive_index": 2.98, "principal_refractive_indices": [2.662, 2.851, 3.389], "birefringence": 0.726, "reflectance_below_the_gap": 0.248, "electronic_polarisability_Å3_per_formula_unit": 27.3, "static_permittivity_tensor": [[24.2, 0, 1.4], [0, 32.4, 0], [1.4, 0, 29.6]], "electronic_permittivity_tensor": [[7.11, 0, 0.14], [0, 11.5, 0], [0.14, 0, 8.11]], "born_charges_e": [{"site": "La1", "mean": 4.21, "tensor": [[4.76, 0, -0.01], [0, 4.59, 0], [0.08, 0, 3.29]]}, {"site": "La2", "mean": 4.47, "tensor": [[3.28, 0, 0.56], [0, 4.95, 0], [0.58, 0, 5.19]]}, {"site": "La3", "mean": 4.43, "tensor": [[4.75, 0, -0.78], [0, 4.79, 0], [-0.48, 0, 3.73]]}, {"site": "Bi", "mean": -3.07, "tensor": [[-2.32, 0, -0.08], [0, -4.21, 0], [-0.09, 0, -2.68]]}, {"site": "O1", "mean": -3.26, "tensor": [[-4.36, 0, -0.3], [0, -3.34, 0], [-0.44, 0, -2.09]]}, {"site": "O2", "mean": -3.26, "tensor": [[-4.1, 0, 0.46], [0, -3.2, 0], [0.34, 0, -2.47]]}, {"site": "O3", "mean": -3.52, "tensor": [[-2.01, 0, 0.14], [0, -3.59, 0], [0.01, 0, -4.97]]}], "infrared_active_frequencies_cm-1": [71, 73, 74, 78, 84, 104, 118, 133, 145, 197, 214, 281, 290, 314, 318, 365, 400, 452], "permittivity_that_each_adds": [0.04, 0.37, 3.65, 2.14, 2.06, 0.01, 0.57, 1.02, 1.02, 1.59, 0.66, 3.09, 0.0, 1.71, 0.17, 1.24, 0.32, 0.13], "other_optical_frequencies_cm-1": [44, 57, 68, 81, 85, 97, 107, 110, 113, 125, 142, 174, 231, 258, 291, 303, 308, 322, 361, 399, 457], "highest_polar_longitudinal_frequency_cm-1": 509}, "ground_state": {"method": "r²SCAN", "program": "dft", "energy_above_hull_meV_per_atom": 0, "magnetic_order": "none"}, "notes_on_the_results": {"notes": ["Of the 19.8 that the ions add to the mean permittivity, 3.65 comes from the vibration at 74 cm⁻¹ (kinetic energy 67% Bi and 31% La), 3.09 from that at 281 cm⁻¹ (92% O) and 2.14 from that at 78 cm⁻¹ (65% Bi and 32% La). The lowest vibration that adds 0.1 or more is at 73 cm⁻¹ (91% La), and adds 0.37. The polar vibrations' mean frequency, weighted by what each adds and taken over inverse squares, is 109 cm⁻¹.", "The lowest optical vibration's kinetic energy is 57% La and 39% Bi, and the highest one's 99% O.", "The structure's symmetry forbids piezoelectricity.", "The remaining notes are on the crystal's structure and ground state.", "At its size, the gap in r²SCAN is typically 20 to 40% too narrow, by our tests, and can be under half the real one."]}, "run_times": {"this_property": ["r²SCAN DFPT Γ-point phonons, permittivity and Born charges with their ground state (14 atoms, 80 k-points, 512-point k-mesh for the field's response in a reduced basis): 32 min on 16 vCPUs (AMD EPYC)."]}}